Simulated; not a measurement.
{"material": "Fd-3m LaMg₂(111) on P6₃/mmc MoSe₂(0001)", "family": "metals on semiconductors and insulators", "design": {"substrate": "MoSe2", "film": "LaMg2", "fit": 1}, "method": "One abrupt interface between two stoichiometric slabs in vacuum, at 0 K, with the film strained to the substrate. Indices are on the axes of each space group's standard setting. Each crystal was relaxed beforehand in r²SCAN+rVV10 in VASP. The learned potential PET-MAD ranked its faces and endings, and with D3 chose the arrangement, and but for magnetic metals and some other magnets set the film's thinning and inner displacements and each slab's far face, which DFT holds as they are. r²SCAN+rVV10 in our DFT code (PAW, 480 eV, dipole correction) relaxed up to 6 Å on each side of the interface, and the same atoms of each slab alone, for up to three pairs of endings. The values are those of the pair with the highest work of separation less the cost of its two cuts, which is the potential's less what the bare slabs gain in DFT. Band edges are those of the unstrained bulk crystals in HSE06, plus any spin–orbit shift from r²SCAN in VASP, lined up by the atoms' potentials in each slab's middle, and followed to the interface along any field there.", "check_against_measurements": {"summary": "The barriers were compared with published measurements on 249 pairs, whatever face was measured and with a pair's two barriers related by its measured gap, and were 0.45 eV off for electrons and 0.53 for holes (root mean square), with the largest misses on wide gaps. Their differences between two substrates under one metal beat predicting none, though for electrons only narrowly without the gaps of over 5 eV, but those between two metals on one substrate didn't: they were 0.44 eV off against 0.38, though 70% of those measured at 0.2 eV or more had the right sign. The works were compared with those of 62 pairs, mostly from liquid drops on ceramics or glass and then raised by 28% (the median by which the solid metals' calculated surface energies exceed their liquids' measured surface tensions), and were 0.76 J/m² too high on average, most of all on nitrides, SiC and diamond, and their differences were worse than predicting none (1.04 against 0.54 J/m²). The dipole is unchecked. Where two metals' barriers were calculated to differ by 0.65 eV or more, the measured difference was typically a third of that, so a ranking of metals is the calculation's, and may not hold in real contacts. The 25 electron barriers that were calculated at 0.6 eV or less, with 1.5 eV or more for holes, were 0.5 eV too low on average. About a fifth of the library was added after this comparison: most of its magnets, ordered alloys and semimetals, every crystal of over 24 atoms, and those with Pr, Nd or a noble gas. Eleven electron barriers with those metals, seven of them Cr's, were then 0.77 eV off, or 0.43 without Cr on BN, which was 2.2 eV too low. Three more were stopped unfinished.", "properties": {"electron barrier": {"bar": "missed, with an error in a change of substrate of 0.63 eV, against a bar of 0.40 and 1.31 for predicting no change", "least_change_taken_as_resolved": "0.65 eV"}, "hole barrier": {"bar": "missed, with an error in a change of substrate of 0.80 eV, against a bar of 0.40 and 1.71 for predicting no change", "least_change_taken_as_resolved": "0.8 eV"}}, "failed": {"a barrier's change between two metals on one substrate": "an error of 0.44 eV, against a bar of 0.40 and 0.38 for predicting no change", "work of separation": "an error in a change of 1.04 J/m², against a bar of 0.45 and 0.54 for predicting no change"}}, "known_limit": "Against measurements of liquid metals on crystals with a gap, this method's works of separation did worse than predicting no change. They are those of ideal, clean faces, and can be many times the measured ones, above all on diamond, SiC and nitrides.", "warnings": ["Nothing tests how far the two crystals would react in time, or whether this interface could be grown. Other faces, endings or oxygen contents can give very different values."], "substrate": {"formula": "MoSe2", "space_group": "P6_3/mmc", "lattice_lengths_A": [3.31, 3.31, 13.126], "face": "(0001)", "cells_in_the_ending": 1, "outer_planes_before_relaxing": "Se, Mo at 1.7 Å", "on_the_relaxed_bare_face": "each element's outermost atom lies at a depth of 0.0 Å for Se and 1.7 Å for Mo", "hse06_gap_eV": 1.4, "r2scan_rvv10_gap_without_spin_orbit_coupling_eV": 1.0, "spin_orbit_coupling_included": true, "bare_ionisation_energy_eV": 5.4, "bare_electron_affinity_eV": 4.0}, "film": {"formula": "LaMg2", "space_group": "Fd-3m", "lattice_lengths_A": [8.759, 8.759, 8.759], "face": "(111)", "cells_in_the_ending": 1, "outer_planes_before_relaxing": "La, Mg at 0.6 Å, La at 1.3 Å", "on_the_relaxed_bare_face": "each element's outermost atom lies at a depth of 0.0 Å for La and 0.4 Å for Mg", "note": "The lattice lengths are the unstrained crystal's, and the bare levels the strained film's.", "bare_work_function_eV": 3.13}, "fit": "4 cells of LaMg₂(111) on 13 of MoSe₂(0001), with [01-1] along [7-5-20], in 123.3 Å² and 228 atoms; the film is strained by −3.6% and −3.6% in the plane and +2.7% along its normal", "values": {"electron_barrier_eV": 0.45, "hole_barrier_eV": 0.95, "work_of_separation_J_per_m2": 0.99, "shortest_distance_across_A": 2.79, "interface_dipole_eV": -1.32}, "standard_errors": {}, "definitions": {"electron_barrier_eV": "The substrate's conduction edge less the Fermi level.", "hole_barrier_eV": "The Fermi level less the substrate's valence edge.", "work_of_separation_J_per_m2": "The energy to part the interface into two relaxed slabs, with the film still strained.", "shortest_distance_across_A": "The shortest distance between an atom of the substrate and one of the film.", "interface_dipole_eV": "How far joining raises the film's levels against the substrate's, from where a common vacuum level puts them."}, "search": ["the learned potential PET-MAD, with D3's dispersion, relaxed 32 placings of 2 pairs of endings, and has a work of separation of 1.10 J/m² for this one", "MoSe₂ ends, before relaxing and in one cell of its face, in Se, Mo at 1.7 Å", "LaMg₂ ends, before relaxing and in one cell of its face, in La, Mg at 0.6 Å, La at 1.3 Å"], "other_endings": ["in the same DFT with LaMg₂ ending in Mg₃, La at 1.9 Å, Mg at 2.5 Å, which ranks 0.36 J/m² behind: electron barrier 0.49 eV, hole barrier 0.91 eV, dipole −0.59 eV and work of separation 0.61 J/m², with a bare work function of 3.89 eV for LaMg₂ and Mg–Se nearest across (its joined cell's furthest atom, of La, moved 0.23 Å)"], "bonding": "shortest distance across 2.79 Å (Mg–Se, the film's atom first); contacts within 1.17 times their covalent radii and 0.7 Å of both atoms' shortest: Mg–Se 0.8 per nm² at 2.79 Å, La–Se 14.6 per nm² at 2.87–3.41 Å", "structure": {"cell_A": [[-3.31, 11.466, 0.0], [-8.275, -8.6, 0.0], [0.0, 0.0, 51.84]], "symbols": "Se Mo Se Se Mo Se Se Mo Se Se Mo Se Se Mo Se Se Mo Se Se Mo Se Se Mo Se Se Mo Se Se Mo Se Se Mo Se Se Mo Se Se Mo Se Se Mo Se Se Mo Se Se Mo Se Se Mo Se Se Mo Se Se Mo Se Se Mo Se Se Mo Se Se Mo Se Se Mo Se Se Mo Se Se Mo Se Se Mo Se Se Mo Se Se Mo Se Se Mo Se Se Mo Se Se Mo Se Se Mo Se Se Mo Se Se Mo Se Se Mo Se Se Mo Se Se Mo Se Se Mo Se Se Mo Se Se Mo Se Se Mo Se Se Mo Se Se Mo Se Se Mo Se Se Mo Se Se Mo Se Se Mo Se Se Mo Se Se Mo Se Se Mo Se Se Mo Se Se Mo Se Mg Mg Mg La Mg La Mg Mg Mg La Mg La Mg Mg Mg La Mg La Mg Mg Mg La Mg La Mg Mg Mg La Mg La Mg Mg Mg La Mg La Mg Mg Mg La Mg La Mg Mg Mg La Mg La Mg Mg Mg La Mg La Mg Mg Mg La Mg La Mg Mg Mg La Mg La Mg Mg Mg La Mg La", "substrate_atoms": 156, "positions_from_the_learned_potential_A": [[-4.96, -4.78, 6.67], [-6.62, -3.82, 8.33], [-4.96, -4.78, 9.98], [-6.62, -3.82, 13.26], [-4.96, -4.78, 14.92], [-6.62, -3.82, 16.58], [-4.96, -4.78, 19.82], [-6.62, -3.82, 21.48], [-4.96, -4.78, 23.14], [-6.61, -3.85, 26.34], [-4.96, -4.77, 28.02], [-6.62, -3.82, 29.73], [-6.62, -1.91, 6.67], [-8.27, -0.96, 8.33], [-6.62, -1.91, 9.98], [-8.27, -0.96, 13.26], [-6.62, -1.91, 14.92], [-8.27, -0.96, 16.58], [-6.62, -1.91, 19.82], [-8.27, -0.96, 21.48], [-6.62, -1.91, 23.14], [-8.28, -0.95, 26.31], [-6.66, -1.94, 27.97], [-8.27, -0.96, 29.63], [-8.27, 0.96, 6.67], [-9.93, 1.91, 8.33], [-8.27, 0.95, 9.98], [-9.93, 1.91, 13.26], [-8.27, 0.96, 14.92], [-9.93, 1.91, 16.58], [-8.27, 0.96, 19.82], [-9.93, 1.91, 21.48], [-8.27, 0.96, 23.14], [-9.93, 1.91, 26.31], [-8.26, 0.98, 27.97], [-9.93, 1.92, 29.64], [-3.31, -1.91, 6.67], [-4.96, -0.96, 8.33], [-3.31, -1.91, 9.98], [-4.96, -0.96, 13.26], [-3.31, -1.91, 14.92], [-4.96, -0.96, 16.58], [-3.31, -1.91, 19.82], [-4.96, -0.96, 21.48], [-3.31, -1.91, 23.14], [-4.98, -0.97, 26.33], [-3.31, -1.91, 28.01], [-5.05, -0.89, 29.55], [-4.96, 0.96, 6.67], [-6.62, 1.91, 8.33], [-4.96, 0.95, 9.98], [-6.62, 1.91, 13.26], [-4.96, 0.96, 14.92], [-6.62, 1.91, 16.58], [-4.96, 0.96, 19.82], [-6.62, 1.91, 21.48], [-4.96, 0.96, 23.14], [-6.63, 1.95, 26.3], [-4.97, 1.01, 27.93], [-6.6, 1.9, 29.67], [-6.62, 3.82, 6.67], [-8.27, 4.78, 8.33], [-6.62, 3.82, 9.98], [-8.27, 4.78, 13.26], [-6.62, 3.82, 14.92], [-8.27, 4.78, 16.58], [-6.62, 3.82, 19.82], [-8.27, 4.78, 21.48], [-6.62, 3.82, 23.14], [-8.25, 4.8, 26.34], [-6.62, 3.83, 28.01], [-8.27, 4.78, 29.73], [-1.65, 0.96, 6.67], [-3.31, 1.91, 8.33], [-1.65, 0.95, 9.98], [-3.31, 1.91, 13.26], [-1.66, 0.96, 14.92], [-3.31, 1.91, 16.58], [-1.66, 0.96, 19.82], [-3.31, 1.91, 21.48], [-1.66, 0.96, 23.14], [-3.31, 1.92, 26.26], [-1.69, 0.93, 27.93], [-3.31, 1.92, 29.57], [-3.31, 3.82, 6.67], [-4.96, 4.78, 8.33], [-3.31, 3.82, 9.98], [-4.96, 4.78, 13.26], [-3.31, 3.82, 14.92], [-4.96, 4.78, 16.58], [-3.31, 3.82, 19.82], [-4.96, 4.78, 21.48], [-3.31, 3.82, 23.14], [-4.97, 4.81, 26.33], [-3.27, 3.81, 27.93], [-4.86, 4.82, 29.55], [-4.96, 6.69, 6.67], [-6.62, 7.64, 8.33], [-4.96, 6.69, 9.98], [-6.62, 7.64, 13.26], [-4.96, 6.69, 14.92], [-6.62, 7.64, 16.58], [-4.96, 6.69, 19.82], [-6.62, 7.64, 21.48], [-4.96, 6.69, 23.14], [-6.65, 7.66, 26.34], [-4.98, 6.74, 27.97], [-6.62, 7.65, 29.73], [-9.93, 3.82, 6.67], [-8.27, -6.69, 8.33], [-9.93, 3.82, 9.98], [-8.27, -6.69, 13.26], [-9.93, 3.82, 14.92], [-8.27, -6.69, 16.58], [-9.93, 3.82, 19.82], [-8.27, -6.69, 21.48], [-9.93, 3.82, 23.14], [-8.25, -6.69, 26.33], [-9.88, 3.81, 27.98], [-8.29, -6.79, 29.55], [-8.27, -4.78, 6.67], [-1.65, 4.78, 8.33], [-8.27, -4.78, 9.98], [-1.66, 4.78, 13.26], [-8.27, -4.78, 14.92], [-1.66, 4.78, 16.58], [-8.27, -4.78, 19.82], [-1.66, 4.78, 21.48], [-8.27, -4.78, 23.14], [-1.62, 4.78, 26.3], [-8.27, -4.78, 28.01], [-1.68, 4.78, 29.67], [-9.93, -1.91, 6.67], [-3.31, 7.64, 8.33], [-9.93, -1.91, 9.98], [-3.31, 7.64, 13.26], [-9.93, -1.91, 14.92], [-3.31, 7.64, 16.58], [-9.93, -1.91, 19.82], [-3.31, 7.64, 21.48], [-9.93, -1.91, 23.14], [-3.31, 7.65, 26.31], [-9.92, -1.92, 27.97], [-3.31, 7.65, 29.63], [-3.31, 9.55, 6.67], [-1.65, -0.96, 8.33], [-3.31, 9.55, 9.98], [-1.66, -0.96, 13.26], [-3.31, 9.56, 14.92], [-1.66, -0.96, 16.58], [-3.31, 9.56, 19.82], [-1.66, -0.96, 21.48], [-3.31, 9.56, 23.14], [-1.67, -0.98, 26.3], [-3.32, 9.56, 27.97], [-1.64, -0.92, 29.67], [-10.75, 2.88, 45.16], [-4.53, 9.35, 45.17], [-7.83, 2.16, 45.16], [-9.91, 0.02, 43.25], [-0.81, -0.45, 42.64], [-9.09, 3.37, 42.09], [-2.46, -0.92, 40.1], [-0.39, 1.23, 40.1], [-2.88, 9.82, 40.1], [-9.08, 3.38, 38.09], [-9.91, 0.03, 37.5], [-0.81, -0.44, 36.91], [-7.5, 3.84, 35.01], [-9.55, 1.72, 34.95], [-7.04, -6.85, 34.91], [-0.88, -0.47, 32.75], [-9.3, 3.38, 32.4], [-9.92, -0.01, 32.02], [-4.96, 1.45, 45.16], [-7.01, -0.69, 45.17], [-2.04, 0.73, 45.16], [-4.12, -1.42, 43.25], [-6.6, 0.98, 42.64], [-3.29, 1.94, 42.09], [-8.26, 0.51, 40.1], [-6.19, 2.66, 40.1], [-5.36, -0.21, 40.1], [-3.29, 1.94, 38.09], [-4.12, -1.4, 37.5], [-6.61, 0.98, 36.91], [-1.66, 2.46, 34.94], [-3.66, 0.26, 34.94], [-4.56, 3.1, 34.95], [-6.61, 1.06, 32.76], [-3.3, 1.95, 32.4], [-3.71, -1.53, 32.03], [-9.09, -2.85, 45.16], [-2.88, 3.61, 45.17], [-6.18, -3.57, 45.16], [-8.26, -5.72, 43.25], [-2.46, 5.28, 42.64], [-7.43, -2.36, 42.09], [-4.12, 4.81, 40.1], [-2.05, 6.96, 40.1], [-1.22, 4.09, 40.1], [-7.43, -2.36, 38.09], [-8.25, -5.7, 37.5], [-2.47, 5.28, 36.91], [-5.72, -1.9, 34.91], [-7.81, -3.98, 35.01], [-8.63, -1.14, 34.96], [-2.4, 5.27, 32.76], [-7.29, -2.21, 32.41], [-8.36, -5.29, 32.03], [-6.61, 7.18, 45.16], [-8.67, 5.05, 45.17], [-3.69, 6.46, 45.16], [-5.78, 4.32, 43.25], [-4.95, -4.75, 42.64], [-4.95, 7.67, 42.09], [-6.6, -5.22, 40.1], [-4.53, -3.07, 40.1], [-7.01, 5.52, 40.1], [-4.95, 7.67, 38.09], [-5.77, 4.33, 37.5], [-4.95, -4.75, 36.9], [-3.29, 8.09, 34.96], [-5.4, 5.95, 34.9], [-2.83, -2.65, 35.01], [-4.96, -4.76, 32.48], [-4.88, 7.48, 32.41], [-6.11, 4.03, 32.03]], "relaxed_positions_A": [[-4.96, -4.78, 6.67], [-6.62, -3.82, 8.33], [-4.96, -4.78, 9.98], [-6.62, -3.82, 13.26], [-4.96, -4.78, 14.92], [-6.62, -3.82, 16.58], [-4.96, -4.78, 19.82], [-6.62, -3.82, 21.48], [-4.96, -4.78, 23.14], [-6.61, -3.85, 26.35], [-4.96, -4.77, 28.02], [-6.6, -3.83, 29.77], [-6.62, -1.91, 6.67], [-8.27, -0.96, 8.33], [-6.62, -1.91, 9.98], [-8.27, -0.96, 13.26], [-6.62, -1.91, 14.92], [-8.27, -0.96, 16.58], [-6.62, -1.91, 19.82], [-8.27, -0.96, 21.48], [-6.62, -1.91, 23.14], [-8.26, -0.95, 26.31], [-6.66, -1.95, 27.98], [-8.27, -0.95, 29.65], [-8.27, 0.96, 6.67], [-9.93, 1.91, 8.33], [-8.27, 0.95, 9.98], [-9.93, 1.91, 13.26], [-8.27, 0.96, 14.92], [-9.93, 1.91, 16.58], [-8.27, 0.96, 19.82], [-9.93, 1.91, 21.48], [-8.27, 0.96, 23.14], [-9.93, 1.92, 26.32], [-8.27, 0.97, 27.97], [-9.92, 1.92, 29.65], [-3.31, -1.91, 6.67], [-4.96, -0.96, 8.33], [-3.31, -1.91, 9.98], [-4.96, -0.96, 13.26], [-3.31, -1.91, 14.92], [-4.96, -0.96, 16.58], [-3.31, -1.91, 19.82], [-4.96, -0.96, 21.48], [-3.31, -1.91, 23.14], [-4.98, -0.97, 26.35], [-3.32, -1.92, 28.03], [-5.05, -0.88, 29.58], [-4.96, 0.96, 6.67], [-6.62, 1.91, 8.33], [-4.96, 0.95, 9.98], [-6.62, 1.91, 13.26], [-4.96, 0.96, 14.92], [-6.62, 1.91, 16.58], [-4.96, 0.96, 19.82], [-6.62, 1.91, 21.48], [-4.96, 0.96, 23.14], [-6.63, 1.96, 26.33], [-4.95, 1.02, 27.93], [-6.59, 1.9, 29.72], [-6.62, 3.82, 6.67], [-8.27, 4.78, 8.33], [-6.62, 3.82, 9.98], [-8.27, 4.78, 13.26], [-6.62, 3.82, 14.92], [-8.27, 4.78, 16.58], [-6.62, 3.82, 19.82], [-8.27, 4.78, 21.48], [-6.62, 3.82, 23.14], [-8.24, 4.8, 26.35], [-6.62, 3.85, 28.03], [-8.27, 4.8, 29.77], [-1.65, 0.96, 6.67], [-3.31, 1.91, 8.33], [-1.65, 0.95, 9.98], [-3.31, 1.91, 13.26], [-1.66, 0.96, 14.92], [-3.31, 1.91, 16.58], [-1.66, 0.96, 19.82], [-3.31, 1.91, 21.48], [-1.66, 0.96, 23.14], [-3.3, 1.91, 26.24], [-1.7, 0.94, 27.93], [-3.3, 1.92, 29.6], [-3.31, 3.82, 6.67], [-4.96, 4.78, 8.33], [-3.31, 3.82, 9.98], [-4.96, 4.78, 13.26], [-3.31, 3.82, 14.92], [-4.96, 4.78, 16.58], [-3.31, 3.82, 19.82], [-4.96, 4.78, 21.48], [-3.31, 3.82, 23.14], [-4.97, 4.81, 26.34], [-3.26, 3.8, 27.93], [-4.85, 4.83, 29.58], [-4.96, 6.69, 6.67], [-6.62, 7.64, 8.33], [-4.96, 6.69, 9.98], [-6.62, 7.64, 13.26], [-4.96, 6.69, 14.92], [-6.62, 7.64, 16.58], [-4.96, 6.69, 19.82], [-6.62, 7.64, 21.48], [-4.96, 6.69, 23.14], [-6.65, 7.67, 26.35], [-4.98, 6.75, 27.98], [-6.63, 7.64, 29.78], [-9.93, 3.82, 6.67], [-8.27, -6.69, 8.33], [-9.93, 3.82, 9.98], [-8.27, -6.69, 13.26], [-9.93, 3.82, 14.92], [-8.27, -6.69, 16.58], [-9.93, 3.82, 19.82], [-8.27, -6.69, 21.48], [-9.93, 3.82, 23.14], [-8.24, -6.69, 26.34], [-9.87, 3.82, 27.98], [-8.28, -6.8, 29.58], [-8.27, -4.78, 6.67], [-1.65, 4.78, 8.33], [-8.27, -4.78, 9.98], [-1.66, 4.78, 13.26], [-8.27, -4.78, 14.92], [-1.66, 4.78, 16.58], [-8.27, -4.78, 19.82], [-1.66, 4.78, 21.48], [-8.27, -4.78, 23.14], [-1.6, 4.78, 26.33], [-8.25, -4.78, 28.03], [-1.68, 4.78, 29.72], [-9.93, -1.91, 6.67], [-3.31, 7.64, 8.33], [-9.93, -1.91, 9.98], [-3.31, 7.64, 13.26], [-9.93, -1.91, 14.92], [-3.31, 7.64, 16.58], [-9.93, -1.91, 19.82], [-3.31, 7.64, 21.48], [-9.93, -1.91, 23.14], [-3.3, 7.65, 26.32], [-9.91, -1.91, 27.97], [-3.31, 7.65, 29.64], [-3.31, 9.55, 6.67], [-1.65, -0.96, 8.33], [-3.31, 9.55, 9.98], [-1.66, -0.96, 13.26], [-3.31, 9.56, 14.92], [-1.66, -0.96, 16.58], [-3.31, 9.56, 19.82], [-1.66, -0.96, 21.48], [-3.31, 9.56, 23.14], [-1.68, -0.99, 26.32], [-3.32, 9.56, 27.97], [-1.64, -0.92, 29.72], [-10.76, 2.86, 45.27], [-4.54, 9.32, 45.27], [-7.84, 2.14, 45.27], [-9.92, -0.0, 43.36], [-0.82, -0.48, 42.75], [-9.1, 3.35, 42.2], [-2.47, -0.94, 40.21], [-0.4, 1.2, 40.21], [-2.89, 9.8, 40.21], [-9.09, 3.35, 38.2], [-9.92, 0.01, 37.61], [-0.83, -0.47, 36.99], [-7.49, 3.85, 35.05], [-9.53, 1.7, 35.01], [-7.04, -6.87, 34.97], [-0.86, -0.45, 32.81], [-9.24, 3.38, 32.43], [-9.93, 0.03, 32.07], [-4.97, 1.43, 45.27], [-7.02, -0.71, 45.27], [-2.05, 0.71, 45.27], [-4.13, -1.44, 43.36], [-6.61, 0.96, 42.75], [-3.3, 1.92, 42.2], [-8.27, 0.49, 40.21], [-6.2, 2.64, 40.21], [-5.37, -0.23, 40.21], [-3.3, 1.92, 38.2], [-4.13, -1.43, 37.61], [-6.6, 0.98, 36.99], [-1.66, 2.44, 35.01], [-3.68, 0.25, 35.01], [-4.56, 3.1, 35.01], [-6.59, 1.02, 32.81], [-3.3, 1.94, 32.4], [-3.81, -1.49, 32.09], [-9.1, -2.87, 45.27], [-2.88, 3.59, 45.27], [-6.19, -3.59, 45.27], [-8.27, -5.74, 43.36], [-2.47, 5.26, 42.75], [-7.44, -2.38, 42.2], [-4.13, 4.79, 40.21], [-2.06, 6.94, 40.21], [-1.23, 4.07, 40.21], [-7.44, -2.38, 38.2], [-8.26, -5.73, 37.61], [-2.46, 5.26, 36.99], [-5.74, -1.89, 34.97], [-7.82, -4.0, 35.05], [-8.64, -1.16, 35.0], [-2.44, 5.25, 32.79], [-7.35, -2.26, 32.42], [-8.36, -5.4, 32.09], [-6.62, 7.16, 45.27], [-8.68, 5.02, 45.27], [-3.7, 6.44, 45.27], [-5.78, 4.3, 43.36], [-4.95, -4.78, 42.75], [-4.96, 7.65, 42.2], [-6.61, -5.24, 40.21], [-4.54, -3.1, 40.21], [-7.02, 5.5, 40.21], [-4.96, 7.65, 38.2], [-5.78, 4.31, 37.61], [-4.95, -4.76, 37.0], [-3.3, 8.11, 35.01], [-5.39, 5.95, 34.98], [-2.86, -2.65, 35.05], [-4.96, -4.77, 32.61], [-4.91, 7.53, 32.44], [-6.02, 4.1, 32.09]], "largest_force_eV_per_A": 0.079}, "run_times": ["structure search with the learned potential PET-MAD and D3 (228 atoms): 270 s on 16 vCPUs (Intel Xeon).", "r²SCAN+rVV10 potentials and edges of a bulk crystal in our DFT code (6 atoms): 5 s on 16 vCPUs (AMD EPYC).", "HSE06 band edges of a bulk crystal in our DFT code (6 atoms): 9 s on 16 vCPUs (AMD EPYC).", "r²SCAN+rVV10 relaxation of a slab in our DFT code, 5 runs (72 to 228 atoms): 83 to 2,361 s each on 16 vCPUs (Intel Xeon).", "r²SCAN+rVV10 single point of a slab in our DFT code, 3 runs (156 to 228 atoms): 210 to 1,183 s each on 60 vCPUs (AMD EPYC, Intel Xeon).", "r²SCAN+rVV10 single point of a slab in our DFT code, 2 runs (72 atoms): 120 to 193 s each on 16 vCPUs (Intel Xeon)."]}